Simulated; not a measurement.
{"property": "how strain changes a point defect's energies", "host": "wurtzite ZnO", "formula": "ZnO", "defect": "an interstitial H", "symbol": "H_i", "method": "Plane-wave PAW DFT, in a supercell of 140 sites with one k-point away from Γ, Gaussian smearing of 0.01 eV and no symmetry, at 0 K and without vibrations, dispersion or spin–orbit coupling. Each charge starts from its own lowest site, structure and spin, which a search of many sites, rebonded shapes and random moves had found in r²SCAN and HSE06, without strain and with an older build. HSE06 relaxed the atoms to 0.005 eV/Å without strain, and to 0.01 at each strain of the series. DD-r²SCAN and r²SCAN each moved the atoms again, without strain. Each method has its own lattice and elastic constants, and its cutoff's middle is 510 eV in HSE06, 570 eV in DD-r²SCAN and 570 eV in r²SCAN. DD-r²SCAN is a dielectric-dependent global hybrid on r²SCAN, whose 23.1% of exact exchange is the inverse of r²SCAN's optical permittivity. Each relaxed cell was searched for lower electronic states. A strained one starts from the unstrained structure and magnetic order, so another form may come lower under strain. Dipoles come from the stress less the perfect supercell's, averaged over the defect's own symmetry. Charged formation energies have Kumagai and Oba's correction, with r²SCAN's static permittivity and its slope in the strain. Their dipoles take the band edge's own slope, in place of the program's estimated offset.", "known_error": "Against measurements, and as a share of their mean size, HSE06 missed the volumes of 12 dopants in Si, Ge, GaAs and diamond by 20% on average, the pressure shifts of 16 levels in Si, Ge, GaAs and InP by 19%, and the traceless dipoles of 6 defects in Si and diamond by 26%, with every clear sign right. Most of those levels' shifts are largely the band's own. No other host was checked, and so no oxide or nitride.", "definitions": "Strain and stress are positive in tension. The conventional cell's a lies along x and its b in the plane of x and y, and tensors are listed as xx, yy, zz, yz, xz and xy. The elastic dipole is minus the formation energy's slope in the strain, with the atoms' chemical potentials fixed. The relaxation volume is that energy's slope in the pressure, where 1 Å³ is 6.24 meV/GPa. It's the crystal's change of volume at a fixed number of sites. An atom's listed neighbours are only its nearest, and may leave out bonds that are over about a tenth longer. A charged defect's values depend on where its electrons go, and have the Fermi level tied to the valence band's top unless they name the conduction band. Where a strain splits either edge, dipoles and slopes take its mean, while the series takes the highest valence state and the lowest conduction one. Under biaxial strain the crystal is a film on the named plane with a free face, and under uniaxial stress a bar along the named direction with free sides, both by linear elasticity. The values hold only for the printed form and its copies under the host's symmetry. Any form on an unlike site or along an unlike bond (basal instead of along c, or the reverse) wasn't strained, though it can lie close in energy and have slopes of the other sign.", "notes": [], "host_crystal": {"space_group": "P6_3mc", "a_b_c_Å": {"HSE06": [3.249, 3.249, 5.221], "DD-r²SCAN": [3.226, 3.226, 5.176], "r²SCAN": [3.236, 3.236, 5.211]}, "volume_per_atom_Å3": {"HSE06": 11.94, "DD-r²SCAN": 11.66, "r²SCAN": 11.81}, "bulk_modulus_GPa": {"HSE06": 145, "DD-r²SCAN": 158, "r²SCAN": 150}, "elastic_constants_in_HSE06_GPa": {"C11": 213, "C12": 121, "C13": 105, "C33": 219, "C44": 43, "C66": 46}, "band_gap_eV": {"HSE06": 2.52, "DD-r²SCAN": 3.41, "r²SCAN": 1.26}, "gap_under_pressure_meV_per_GPa": {"HSE06": 16.1, "DD-r²SCAN": 15.4, "r²SCAN": 10.3}, "dipole_to_add_per_unit_charge_for_the_conduction_band_in_HSE06_eV": [1.6, 1.6, 3.6, 0.0, 0.0, 0.0]}, "states": [{"charge": 1, "net_spin_μB": 0, "structure_in_HSE06": {"point_group_within_0.1_Å": "3m", "in_words": "One H lies between the sites, with 1 O at 0.96 Å. The host's other largest moves are Zn by 0.86 Å.", "nearest_atoms_Å": ["H 0.00 0.00 0.00", "O 0.00 -0.02 0.96", "Zn 0.00 -0.03 -2.11"]}, "Bader_charges_and_volumes_in_HSE06": "H +0.54 e and 2.3 Å³; the perfect host's O -1.31 e and 13.4 Å³; the perfect host's Zn +1.31 e and 10.4 Å³", "elastic_dipole_eV": {"HSE06": [8.5, 8.5, 8.2, 0.0, 0.0, 0.0], "DD-r²SCAN": [9.0, 9.0, 8.3, 0.0, 0.0, 0.0], "r²SCAN": [9.0, 9.0, 8.6, 0.0, 0.0, 0.0]}, "relaxation_volume_Å3": {"HSE06": 9.3, "DD-r²SCAN": 8.9, "r²SCAN": 9.4}, "relaxation_volume_with_the_Fermi_level_at_the_conduction_band_Å3": {"HSE06": 11.9, "DD-r²SCAN": 11.3, "r²SCAN": 11.1}, "slopes_of_the_formation_energy": {"meV_per_%_of_biaxial_strain": {"(0 0 1)": {"HSE06": -92, "DD-r²SCAN": -94, "r²SCAN": -93}}, "meV_per_%_of_strain_under_uniaxial_stress": {"[1 0 0]": {"HSE06": -26, "DD-r²SCAN": -26, "r²SCAN": -24}}}}], "agreement_of_the_methods": "Each of the defect's volumes and slopes has 3 methods. Of the 4 that aren't close to zero, they agree on every sign, and their range is a median 6% of the largest size.", "series_in_HSE06": {"hydrostatic_pressure": {"volume_change_%": [-1.5, 0.0, 1.5], "pressure_GPa": [2.25, 0.0, -2.1], "band_gap_eV": [2.559, 2.524, 2.489], "charge_+1": {"change_in_formation_energy_meV": [126, 0, -124], "the_same_at_the_conduction_band_meV": [161, 0, -159], "mean_distance_from_H_to_its_1_nearest_O_Å": [0.957, 0.958, 0.958]}}, "biaxial_strain_on_(0 0 1)": {"strain_%": [-2.0, -1.0, 0.0, 1.0, 2.0], "stress_GPa": [-4.88, -2.39, 0.0, 2.27, 4.43], "volume_change_per_unit_strain": 1.04, "band_gap_eV": [2.508, 2.519, 2.524, 2.523, 2.516], "rise_of_the_valence_top_beyond_its_mean_slope_meV": [2, 1, 0, 1, 3], "charge_+1": {"change_in_formation_energy_meV": [186, 93, 0, -92, -183], "the_same_at_the_conduction_band_meV": [170, 88, 0, -93, -191], "mean_distance_from_H_to_its_1_nearest_O_Å": [0.957, 0.957, 0.958, 0.958, 0.958]}}, "uniaxial_stress_along_[1 0 0]": {"strain_%": [-1.0, 0.0, 1.0], "stress_GPa": [-1.33, 0.0, 1.3], "volume_change_per_unit_strain": 0.29, "band_gap_eV": [2.506, 2.524, 2.507], "rise_of_the_valence_top_beyond_its_mean_slope_meV": [17, 0, 16], "charge_+1": {"change_in_formation_energy_meV": [42, 0, -10], "the_same_at_the_conduction_band_meV": [24, 0, -27], "mean_distance_from_H_to_its_1_nearest_O_Å": [0.958, 0.958, 0.958]}}}, "run_times": ["HSE06 relaxation and search for lower states of the perfect supercell, in the DFT code (140 atoms): 24 s on one H200.", "HSE06 relaxation and search for lower states, in the DFT code (141 atoms): 29 s on one H200.", "HSE06 relaxations and searches for lower states under strain of the perfect supercell, in the DFT code (140 atoms): 40 s on one H100.", "HSE06 relaxations and searches for lower states under strain of the perfect supercell, in the DFT code, 2 runs (140 atoms): 40 to 72 s each on one H200.", "HSE06 relaxations and searches for lower states under strain, in the DFT code (141 atoms): 165 s on one H200.", "DD-r²SCAN relaxation and search for lower states of the perfect supercell, in the DFT code (140 atoms): 31 s on one H200.", "DD-r²SCAN relaxation and search for lower states, in the DFT code (141 atoms): 49 s on one H200.", "r²SCAN relaxation and search for lower states of the perfect supercell, in the DFT code (140 atoms): 112 s on 8 vCPUs (AMD EPYC).", "r²SCAN relaxation and search for lower states, in the DFT code (141 atoms): 123 s on 8 vCPUs (AMD EPYC)."]}